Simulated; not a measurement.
{"series": "On bare amorphous Al₂O₃, one Al atom takes 3 Cl and then 1 of a neutral base", "what_changes": "the ligand", "about": "These values are gathered from the members' own records, and the series may have further members that aren't given here. A pair of members is compared in the methods that have both. The methods disagree on it if two put it in opposite orders, each by more than any stated margin, and it's otherwise too close to tell if one is within that margin. Signs are counted likewise. A percentage is null where the mean size is within the margin. Agreement between methods doesn't show that they're right.", "quantities": [{"quantity": "the energy to take up the last ligand, in eV", "methods_and_checks": ["A model of a step in thermal atomic layer etching. Materials and reagents are varied systematically, so this pair needn't be a known or workable etch. Each value is the energy of its equation's right side less the left, so a large positive one is a very unfavourable step. What isn't in square brackets is a gas. Each gas is the one written molecule, though some would condense or form dimers, as those of Al and Ga do strongly. Plane-wave PAW DFT, with no zero-point terms. Learned potentials proposed the structures, r²SCAN+rVV10 converged them, and any other method is a single point on those. RPBE has no dispersion term, so can put a state that dispersion binds, as it does a large adsorbed molecule, far too high. This sort of step hasn't been checked against measurements on surfaces. With two or more ligands on the atom, one search alone can miss a far lower form. "], "members": [{"member": "CO", "note": "[Al with 3 Cl, 3 H] + CO → [Al with 3 Cl and 1 CO, 3 H]. With 3 Cl, 1 proton lies under the surface, and no way there was calculated. So that state's energy isn't that of binding on top. With 3 Cl, 1 of the surface's own O has changed site. That state's energy includes this, on which the methods can differ much. With 3 Cl, the Al atom has moved 2.4 Å from its site. With 3 Cl and 1 CO, 1 proton lies under the surface, and no way there was calculated. So that state's energy isn't that of binding on top. With 3 Cl and 1 CO, 1 of the surface's own O has changed site. That state's energy includes this, on which the methods can differ much. With 3 Cl and 1 CO, the Al atom has moved 2.4 Å from its site, and is already partly removed. By a learned potential, the surface with 3 Cl on its Al atom and 3 H on its O atoms is metastable by about 0.7 eV. Its own record lists a doubt.", "r²SCAN+rVV10": -0.31, "HSE06-D3(BJ)": -0.25, "rev-vdW-DF2": -0.26, "RPBE": 0.11, "ωB97M-V": -0.17}, {"member": "NH₃", "note": "[Al with 3 Cl, 3 H] + NH₃ → [Al with 3 Cl and 1 NH₃, 3 H]. With 3 Cl, 1 proton lies under the surface, and no way there was calculated. So that state's energy isn't that of binding on top. With 3 Cl, 1 of the surface's own O has changed site. That state's energy includes this, on which the methods can differ much. With 3 Cl, the Al atom has moved 2.4 Å from its site. With 3 Cl and 1 NH₃, 1 proton lies under the surface, and no way there was calculated. So that state's energy isn't that of binding on top. With 3 Cl and 1 NH₃, 1 of the surface's own O has changed site. That state's energy includes this, on which the methods can differ much. With 3 Cl and 1 NH₃, the Al atom has moved 2.4 Å from its site, and is already partly removed. By a learned potential, the surface with 3 Cl on its Al atom and 3 H on its O atoms is metastable by about 0.7 eV. Its own record lists a doubt.", "r²SCAN+rVV10": -1.11, "HSE06-D3(BJ)": -1.05, "rev-vdW-DF2": -1.01, "ωB97M-V": -1.1}, {"member": "PMe₃", "note": "[Al with 3 Cl, 3 H] + PMe₃ → [Al with 3 Cl and 1 PMe₃, 3 H]. With 3 Cl, 1 proton lies under the surface, and no way there was calculated. So that state's energy isn't that of binding on top. With 3 Cl, 1 of the surface's own O has changed site. That state's energy includes this, on which the methods can differ much. With 3 Cl, the Al atom has moved 2.4 Å from its site. With 3 Cl and 1 PMe₃, 1 proton lies under the surface, and no way there was calculated. So that state's energy isn't that of binding on top. With 3 Cl and 1 PMe₃, 1 of the surface's own O has changed site. That state's energy includes this, on which the methods can differ much. With 3 Cl and 1 PMe₃, the Al atom has moved 2.4 Å from its site, and is already partly removed. PMe₃ is trimethylphosphine. By a learned potential, the surface with 3 Cl on its Al atom and 3 H on its O atoms is metastable by about 0.7 eV. Its own record lists a doubt.", "r²SCAN+rVV10": -1.06, "HSE06-D3(BJ)": -1.15, "rev-vdW-DF2": -0.96, "ωB97M-V": -1.04}, {"member": "TMEDA", "note": "[Al with 3 Cl, 3 H] + TMEDA → [Al with 3 Cl and 1 TMEDA, 3 H]. With 3 Cl, 1 proton lies under the surface, and no way there was calculated. So that state's energy isn't that of binding on top. With 3 Cl, 1 of the surface's own O has changed site. That state's energy includes this, on which the methods can differ much. With 3 Cl, the Al atom has moved 2.4 Å from its site. With 3 Cl and 1 TMEDA, 1 proton lies under the surface, and no way there was calculated. So that state's energy isn't that of binding on top. With 3 Cl and 1 TMEDA, 1 of the surface's own O has changed site. That state's energy includes this, on which the methods can differ much. With 3 Cl and 1 TMEDA, the Al atom has moved 2.4 Å from its site, and is already partly removed. TMEDA is tetramethylethylenediamine. By a learned potential, the surface with 3 Cl on its Al atom and 3 H on its O atoms is metastable by about 0.7 eV. Its own record lists a doubt.", "r²SCAN+rVV10": -1.13, "HSE06-D3(BJ)": -1.08, "rev-vdW-DF2": -0.97, "ωB97M-V": -1.33}, {"member": "py", "note": "[Al with 3 Cl, 3 H] + pyridine → [Al with 3 Cl and 1 py, 3 H]. With 3 Cl, 1 proton lies under the surface, and no way there was calculated. So that state's energy isn't that of binding on top. With 3 Cl, 1 of the surface's own O has changed site. That state's energy includes this, on which the methods can differ much. With 3 Cl, the Al atom has moved 2.4 Å from its site. With 3 Cl and 1 py, 1 proton lies under the surface, and no way there was calculated. So that state's energy isn't that of binding on top. With 3 Cl and 1 py, 1 of the surface's own O has changed site. That state's energy includes this, on which the methods can differ much. With 3 Cl and 1 py, the Al atom has moved 3.2 Å from its site, and is already partly removed. py is pyridine. By a learned potential, the surface with 3 Cl on its Al atom and 3 H on its O atoms is metastable by about 0.7 eV. Its own record lists a doubt.", "r²SCAN+rVV10": -1.14, "HSE06-D3(BJ)": -1.13, "rev-vdW-DF2": -1.16, "RPBE": -0.57, "ωB97M-V": -1.17}]}, {"quantity": "the energy for the atom to leave with its ligands, in eV", "methods_and_checks": ["A model of a step in thermal atomic layer etching. Materials and reagents are varied systematically, so this pair needn't be a known or workable etch. Each value is the energy of its equation's right side less the left, so a large positive one is a very unfavourable step. What isn't in square brackets is a gas. Each gas is the one written molecule, though some would condense or form dimers, as those of Al and Ga do strongly. Plane-wave PAW DFT, with no zero-point terms. Learned potentials proposed the structures, r²SCAN+rVV10 converged them, and any other method is a single point on those. RPBE has no dispersion term, so can put a state that dispersion binds, as it does a large adsorbed molecule, far too high. This sort of step hasn't been checked against measurements on surfaces. With two or more ligands on the atom, one search alone can miss a far lower form. "], "members": [{"member": "CO", "note": "[Al with 3 Cl and 1 CO, 3 H] → [vacancy, 3 H] + AlCl₃(CO). With 3 Cl and 1 CO, 1 proton lies under the surface, and no way there was calculated. So that state's energy isn't that of binding on top. With 3 Cl and 1 CO, 1 of the surface's own O has changed site. That state's energy includes this, on which the methods can differ much. With 3 Cl and 1 CO, the Al atom has moved 2.4 Å from its site, and is already partly removed. Around the vacancy, 1 of the surface's own O has changed site. That state's energy includes this, on which the methods can differ much. Its own record lists a doubt.", "r²SCAN+rVV10": 2.96, "HSE06-D3(BJ)": 3.03, "rev-vdW-DF2": 2.66, "RPBE": 1.28, "ωB97M-V": 3.06}, {"member": "NH₃", "note": "[Al with 3 Cl and 1 NH₃, 3 H] → [vacancy, 3 H] + AlCl₃(NH₃). With 3 Cl and 1 NH₃, 1 proton lies under the surface, and no way there was calculated. So that state's energy isn't that of binding on top. With 3 Cl and 1 NH₃, 1 of the surface's own O has changed site. That state's energy includes this, on which the methods can differ much. With 3 Cl and 1 NH₃, the Al atom has moved 2.4 Å from its site, and is already partly removed. Around the vacancy, 1 of the surface's own O has changed site. That state's energy includes this, on which the methods can differ much. By a learned potential, the surface with 3 Cl and 1 NH₃ on its Al atom and 3 H on its O atoms is metastable by about 0.3 eV. Its own record lists a doubt.", "r²SCAN+rVV10": 2.66, "HSE06-D3(BJ)": 2.72, "rev-vdW-DF2": 2.39, "ωB97M-V": 2.79}, {"member": "PMe₃", "note": "[Al with 3 Cl and 1 PMe₃, 3 H] → [vacancy, 3 H] + AlCl₃(PMe₃). With 3 Cl and 1 PMe₃, 1 proton lies under the surface, and no way there was calculated. So that state's energy isn't that of binding on top. With 3 Cl and 1 PMe₃, 1 of the surface's own O has changed site. That state's energy includes this, on which the methods can differ much. With 3 Cl and 1 PMe₃, the Al atom has moved 2.4 Å from its site, and is already partly removed. Around the vacancy, 1 of the surface's own O has changed site. That state's energy includes this, on which the methods can differ much. By a learned potential, the surface with 3 Cl and 1 PMe₃ on its Al atom and 3 H on its O atoms is metastable by about 0.2 eV. Its own record lists a doubt.", "r²SCAN+rVV10": 2.66, "HSE06-D3(BJ)": 2.78, "rev-vdW-DF2": 2.39, "ωB97M-V": 2.84}, {"member": "TMEDA", "note": "[Al with 3 Cl and 1 TMEDA, 3 H] → [vacancy, 3 H] + AlCl₃(TMEDA). With 3 Cl and 1 TMEDA, 1 proton lies under the surface, and no way there was calculated. So that state's energy isn't that of binding on top. With 3 Cl and 1 TMEDA, 1 of the surface's own O has changed site. That state's energy includes this, on which the methods can differ much. With 3 Cl and 1 TMEDA, the Al atom has moved 2.4 Å from its site, and is already partly removed. Around the vacancy, 1 of the surface's own O has changed site. That state's energy includes this, on which the methods can differ much. By a learned potential, the surface with 3 Cl and 1 TMEDA on its Al atom and 3 H on its O atoms is metastable by about 0.6 eV. Its own record lists a doubt.", "r²SCAN+rVV10": 2.5, "HSE06-D3(BJ)": 2.59, "rev-vdW-DF2": 2.22, "RPBE": 0.06, "ωB97M-V": 2.74}, {"member": "py", "note": "[Al with 3 Cl and 1 py, 3 H] → [vacancy, 3 H] + AlCl₃(py). With 3 Cl and 1 py, 1 proton lies under the surface, and no way there was calculated. So that state's energy isn't that of binding on top. With 3 Cl and 1 py, 1 of the surface's own O has changed site. That state's energy includes this, on which the methods can differ much. With 3 Cl and 1 py, the Al atom has moved 3.2 Å from its site, and is already partly removed. Around the vacancy, 1 of the surface's own O has changed site. That state's energy includes this, on which the methods can differ much. By a learned potential, the surface with 3 Cl and 1 py on its Al atom and 3 H on its O atoms is metastable by about 0.4 eV. Its own record lists a doubt.", "r²SCAN+rVV10": 2.57, "HSE06-D3(BJ)": 2.66, "rev-vdW-DF2": 2.41, "RPBE": 1.01, "ωB97M-V": 2.72}]}, {"quantity": "the energy of the whole removal from this site, in eV", "methods_and_checks": ["A model of a step in thermal atomic layer etching. Materials and reagents are varied systematically, so this pair needn't be a known or workable etch. Each value is the energy of its equation's right side less the left, so a large positive one is a very unfavourable step. What isn't in square brackets is a gas. Each gas is the one written molecule, though some would condense or form dimers, as those of Al and Ga do strongly. Plane-wave PAW DFT, with no zero-point terms. Learned potentials proposed the structures, r²SCAN+rVV10 converged them, and any other method is a single point on those. RPBE has no dispersion term, so can put a state that dispersion binds, as it does a large adsorbed molecule, far too high. This sort of step hasn't been checked against measurements on surfaces. With two or more ligands on the atom, one search alone can miss a far lower form. "], "members": [{"member": "CO", "note": "[surface] + 3 HCl + CO → [vacancy, 3 H] + AlCl₃(CO). Around the vacancy, 1 of the surface's own O has changed site. That state's energy includes this, on which the methods can differ much. Its own record lists a doubt.", "r²SCAN+rVV10": -2.72, "HSE06-D3(BJ)": -2.6, "rev-vdW-DF2": -2.45, "RPBE": -2.2, "ωB97M-V": -2.43}, {"member": "NH₃", "note": "[surface] + 3 HCl + NH₃ → [vacancy, 3 H] + AlCl₃(NH₃). Around the vacancy, 1 of the surface's own O has changed site. That state's energy includes this, on which the methods can differ much. Its own record lists a doubt.", "r²SCAN+rVV10": -3.83, "HSE06-D3(BJ)": -3.71, "rev-vdW-DF2": -3.47, "RPBE": -3.15, "ωB97M-V": -3.63}, {"member": "PMe₃", "note": "[surface] + 3 HCl + PMe₃ → [vacancy, 3 H] + AlCl₃(PMe₃). Around the vacancy, 1 of the surface's own O has changed site. That state's energy includes this, on which the methods can differ much. Its own record lists a doubt.", "r²SCAN+rVV10": -3.78, "HSE06-D3(BJ)": -3.75, "rev-vdW-DF2": -3.42, "RPBE": -3.04, "ωB97M-V": -3.52}, {"member": "TMEDA", "note": "[surface] + 3 HCl + TMEDA → [vacancy, 3 H] + AlCl₃(TMEDA). Around the vacancy, 1 of the surface's own O has changed site. That state's energy includes this, on which the methods can differ much. Its own record lists a doubt.", "r²SCAN+rVV10": -4.01, "HSE06-D3(BJ)": -3.86, "rev-vdW-DF2": -3.6, "RPBE": -2.68, "ωB97M-V": -3.91}, {"member": "py", "note": "[surface] + 3 HCl + pyridine → [vacancy, 3 H] + AlCl₃(py). Around the vacancy, 1 of the surface's own O has changed site. That state's energy includes this, on which the methods can differ much. Its own record lists a doubt.", "r²SCAN+rVV10": -3.95, "HSE06-D3(BJ)": -3.84, "rev-vdW-DF2": -3.61, "RPBE": -3.15, "ωB97M-V": -3.77}], "agreement": {"margin": 0.03, "all methods but RPBE": {"on_each_member's_sign": {"agree": 5, "disagree": 0}, "on_each_pair's_order": {"agree": 8, "disagree": 1, "too_close_to_tell": 1}}, "all methods": {"on_each_member's_sign": {"agree": 5, "disagree": 0}, "on_each_pair's_order": {"agree": 5, "disagree": 4, "too_close_to_tell": 1}}, "HSE06-D3(BJ) against r²SCAN+rVV10": {"on_each_member's_sign": {"agree": 5, "disagree": 0}, "on_each_pair's_order": {"agree": 8, "disagree": 1, "too_close_to_tell": 1}, "mean_difference": 0.106, "mean_absolute_difference_as_percent_of_the_mean_size": 2.9, "mean_absolute_difference_in_changes_between_members_as_percent_of_their_mean_size": 9.1}, "rev-vdW-DF2 against r²SCAN+rVV10": {"on_each_member's_sign": {"agree": 5, "disagree": 0}, "on_each_pair's_order": {"agree": 9, "disagree": 0, "too_close_to_tell": 1}, "mean_difference": 0.348, "mean_absolute_difference_as_percent_of_the_mean_size": 9.5, "mean_absolute_difference_in_changes_between_members_as_percent_of_their_mean_size": 10.9}, "ωB97M-V against r²SCAN+rVV10": {"on_each_member's_sign": {"agree": 5, "disagree": 0}, "on_each_pair's_order": {"agree": 10, "disagree": 0}, "mean_difference": 0.206, "mean_absolute_difference_as_percent_of_the_mean_size": 5.6, "mean_absolute_difference_in_changes_between_members_as_percent_of_their_mean_size": 16.7}, "RPBE against r²SCAN+rVV10": {"on_each_member's_sign": {"agree": 5, "disagree": 0}, "on_each_pair's_order": {"agree": 6, "disagree": 3, "too_close_to_tell": 1}, "mean_difference": 0.814, "mean_absolute_difference_as_percent_of_the_mean_size": 22.3, "mean_absolute_difference_in_changes_between_members_as_percent_of_their_mean_size": 63.3}}}]}